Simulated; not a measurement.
{"subject": "a clean grain boundary", "material": "RhAl (CsCl type)", "boundary": "Σ11 (332)[1-10] symmetric tilt boundary", "method": "Plane-wave PAW DFT in our DFT code, at 0 K, without vibrations or spin–orbit coupling. The cell is a periodic bicrystal of 80 atoms, with two equivalent boundaries about 13 Å apart. r²SCAN relaxed its atoms (to 0.01 eV/Å, from a shaken start in place of the program's test for saddles) and its third vector, with the other two held at r²SCAN's bulk lattice. The boundary's energy is the bicrystal's excess over the perfect crystal, on the same k-points in the plane. The work of separation is the energy to part one boundary into two faces in the same repeat, so it has no plastic work and no larger reconstruction. The faces are as the cut leaves them, and may keep part of the boundary. r²SCAN relaxed the faces on a coarser mesh, and their energy is on the bicrystal's. The values in PBEsol and RPBE are single points on r²SCAN's structures, scaled evenly to each method's own bulk volume. The bicrystal's mesh has 80 k-points, a Gaussian smearing of 0.15 eV is extrapolated to none, and the smooth cutoff's middle is 450 eV in r²SCAN, 450 eV in PBEsol and 450 eV in RPBE. The search for lower electronic states was on for these energies.", "search": "Potentials only proposed the structures. 1,142 trials, many with annealing, varied the grains' slide and the boundary's number of atoms, in repeats of up to 2 coincidence cells, at the crystal's own composition. Most ran on the learned potential NEP89, and the learned potential PET-MAD ranked the best. The first two searches, which were independent, ended on the same energy. r²SCAN relaxed 5 candidates, and this is the lowest that ended soundly, or the simplest within 0.003 J/m² plus 0.7% of it. The cut is the weakest that the potential found among 62 flat and wavy ones, with the two weakest compared in r²SCAN.", "lab_check": "Our energies of conducting compounds' boundaries have no lab check, as we found no usable measurement.", "our_tests": "These are of samples from all our crystals. Of 62 boundaries searched again, about three times as long and from other seeds, 4 fell by 3 to 5% in energy and no other by over 1%. In 30, grains 1.7 times as thick changed the energy by 1.3% on average (at most 6.5%), and the excess volume by 0.03 Å (10% of its mean). Relaxing 13 again, with no symmetry and the program's own tolerances and test for saddles, left 12 within 0.5%, while one grain of the other transformed. On six, VASP's r²SCAN was within 3% of our DFT code's in the work of separation, and in the energy within 4%, or 0.003 J/m² for a twin of 0.02.", "doubts": ["Its work of separation is an upper bound, as a larger repeat or a further search may find a weaker cut."], "geometry": {"relation": "The upper grain is the lower one turned by 180° about the boundary's normal.", "disorientation_deg": 50.5, "lower_grain's_directions": {"x": "[1-10]", "y": "[11-3]"}, "r²SCAN_lattice_constants_A": [2.979, 2.979, 2.979], "in_series": ["symmetric tilt about [1-10], at 129.5° (the tilt angle, which is 0° on (001))", "the misorientation of the (113) twin, on other planes through [1-10], at 90.0° (the plane's inclination to (113))"]}, "boundary_energy_J_m2": {"r²SCAN": 1.526, "PBEsol": 1.524, "RPBE": 1.316}, "work_of_separation_J_m2": {"r²SCAN": 3.29, "PBEsol": 3.45, "RPBE": 2.64}, "agreement": "The methods agree on the sign of the boundary's energy, and span 14% of r²SCAN's value. The methods agree on the sign of the work of separation, and span 25% of r²SCAN's value.", "r²SCAN_form": {"about": "A bond joins unlike atoms within 3.22 Å, so any between like atoms go uncounted. An atom is disturbed if its nearest shells, of twelve or more atoms, lie, as a root mean square, over a tenth of the shortest bond from their places in either grain. A hole's radius is the distance from its middle to the nearest nucleus. Counts are for one boundary.", "excess_volume_A3_per_A2": 0.34, "repeat_in_coincidence_cells": 1, "repeat's_area_A2": 41.6, "the_boundary's_plane_is": "a glide plane", "disturbed_atoms_per_nm2": 38.5, "net_bonds_missing_per_nm2": 9.6, "bonds_cut_in_separation_per_nm2": 28.8, "shortest_distances_A": {"bicrystal": {"Al–Al": 2.55, "Al–Rh": 2.45, "Rh–Rh": 2.92}, "bulk": {"Al–Al": 2.98, "Al–Rh": 2.58, "Rh–Rh": 2.98}}, "roomiest_hole's_radius_A": {"bicrystal": 1.98, "bulk": 1.67}}, "r²SCAN_sites": {"about": "The 11 most disturbed of the boundary's unlike sites, and then the bulk's.", "columns": ["element", "height_over_the_boundary_A", "in_each_repeat", "bonds", "shortest_bond_A", "mean_bond_A", "voronoi_volume_A3"], "rows": [["Rh", 1.2, 2, 7, 2.45, 2.58, 14.0], ["Al", 0.04, 2, 7, 2.47, 2.67, 13.8], ["Rh", 1.7, 2, 9, 2.59, 2.73, 14.9], ["Al", 2.56, 2, 7, 2.48, 2.55, 13.0], ["Al", 1.49, 2, 9, 2.52, 2.77, 15.0], ["Al", 1.25, 2, 7, 2.45, 2.55, 13.2], ["Rh", 0.47, 2, 7, 2.51, 2.65, 14.9], ["Rh", 3.07, 2, 7, 2.5, 2.56, 13.9], ["Rh", 2.42, 2, 8, 2.47, 2.58, 13.3], ["Al", 3.67, 2, 8, 2.53, 2.57, 13.1], ["Al", 2.96, 2, 8, 2.51, 2.6, 13.4], ["Rh", "bulk", null, 8, 2.58, 2.58, 13.2], ["Al", "bulk", null, 8, 2.58, 2.58, 13.2]]}, "r²SCAN_other_forms": [{"repeat_in_coincidence_cells": 1, "boundary_energy_J_m2": 1.598, "excess_volume_A3_per_A2": 0.42}, {"repeat_in_coincidence_cells": 1, "boundary_energy_J_m2": 1.627, "excess_volume_A3_per_A2": 0.55}], "r²SCAN_structure": {"about": "The relaxed bicrystal, in Cartesian Å. One boundary lies at z = 13.05, and the other at about 0.", "cell": [[4.212, 0.0, 0.0], [0.0, 9.879, 0.0], [0.0, 0.0, 26.091]], "atoms": ["Al 3.16 9.09 0.04", "Rh 1.05 2.85 0.47", "Rh 3.16 6.62 1.20", "Al 3.16 1.60 1.25", "Al 1.05 5.26 1.49", "Rh 1.05 0.11 1.70", "Rh 3.16 3.84 2.42", "Al 3.16 8.73 2.56", "Al 1.05 2.45 2.96", "Rh 1.05 7.38 3.07", "Al 3.16 6.06 3.67", "Rh 3.16 1.13 3.70", "Al 1.05 9.64 4.27", "Rh 1.05 4.69 4.28", "Al 3.16 3.37 4.94", "Rh 3.16 8.31 5.00", "Al 1.05 6.95 5.53", "Rh 1.05 2.01 5.56", "Rh 3.16 5.61 6.20", "Al 3.16 0.68 6.25", "Al 1.05 4.26 6.80", "Rh 1.05 9.21 6.85", "Rh 3.16 2.93 7.48", "Al 3.16 7.87 7.52", "Rh 1.05 6.50 8.04", "Al 1.05 1.57 8.11", "Rh 3.16 0.25 8.77", "Al 3.16 5.17 8.78", "Rh 1.05 3.81 9.34", "Al 1.05 8.76 9.38", "Rh 3.16 7.44 9.98", "Al 3.16 2.49 10.09", "Al 1.05 6.09 10.48", "Rh 1.05 1.10 10.63", "Rh 3.16 4.83 11.34", "Al 3.16 9.56 11.55", "Al 1.05 3.34 11.80", "Rh 1.05 8.20 11.84", "Rh 3.16 2.09 12.57", "Al 1.05 5.72 13.01", "Al 1.05 0.78 13.08", "Rh 3.16 7.03 13.52", "Rh 1.05 3.26 14.25", "Al 1.05 8.28 14.29", "Al 3.16 4.62 14.54", "Rh 3.16 9.77 14.75", "Rh 1.05 6.04 15.46", "Al 1.05 1.15 15.61", "Al 3.16 7.43 16.00", "Rh 3.16 2.50 16.11", "Al 1.05 3.82 16.71", "Rh 1.05 8.75 16.75", "Al 3.16 0.24 17.31", "Rh 3.16 5.19 17.32", "Al 1.05 6.51 17.98", "Rh 1.05 1.57 18.05", "Al 3.16 2.93 18.57", "Rh 3.16 7.87 18.61", "Rh 1.05 4.27 19.24", "Al 1.05 9.20 19.29", "Al 3.16 5.62 19.84", "Rh 3.16 0.67 19.89", "Rh 1.05 6.95 20.53", "Al 1.05 2.01 20.56", "Rh 3.16 3.37 21.09", "Al 3.16 8.31 21.15", "Rh 1.05 9.63 21.81", "Al 1.05 4.70 21.83", "Rh 3.16 6.06 22.39", "Al 3.16 1.12 22.42", "Rh 1.05 2.44 23.02", "Al 1.05 7.39 23.14", "Al 3.16 3.79 23.53", "Rh 3.16 8.78 23.67", "Rh 1.05 5.04 24.39", "Al 1.05 0.32 24.60", "Al 3.16 6.54 24.84", "Rh 3.16 1.68 24.89", "Rh 1.05 7.79 25.62", "Al 3.16 4.16 26.06"]}, "run_times": ["search for the boundary's low forms, on the learned potential NEP89 (in LAMMPS) and the learned potential PET-MAD, 2 runs: 849 to 857 s each on 16 vCPUs (AMD EPYC).", "r²SCAN relaxation of the bulk, in our DFT code (2 atoms): 17 s on 16 vCPUs (AMD EPYC).", "r²SCAN relaxation of one form of the boundary, with single points of it and of the perfect crystal, in our DFT code, 4 runs (76 to 80 atoms): 155 to 263 s each on 16 vCPUs (AMD EPYC).", "r²SCAN relaxation of one form of the boundary, with single points of it and of the perfect crystal, in our DFT code (152 atoms): 253 s on 32 vCPUs (AMD EPYC).", "r²SCAN single points of the bicrystal and the perfect crystal, in our DFT code, 3 runs (42 to 80 atoms): 406 to 553 s each on 16 vCPUs (AMD EPYC).", "search for the weakest cut, on the learned potential PET-MAD (80 atoms): 74 s on 16 vCPUs (AMD EPYC).", "r²SCAN relaxation and single point of the cleaved cell, in our DFT code, 2 runs (80 atoms): 460 to 507 s each on 16 vCPUs (AMD EPYC).", "PBEsol relaxation of the bulk, in our DFT code (2 atoms): 13 s on 16 vCPUs (AMD EPYC).", "PBEsol single points of the bicrystal and the perfect crystal, in our DFT code (42 atoms): 251 s on 16 vCPUs (AMD EPYC).", "PBEsol single point of the cleaved cell, in our DFT code (80 atoms): 252 s on 16 vCPUs (AMD EPYC).", "RPBE relaxation of the bulk, in our DFT code (2 atoms): 14 s on 16 vCPUs (AMD EPYC).", "RPBE single points of the bicrystal and the perfect crystal, in our DFT code (80 atoms): 209 s on 16 vCPUs (AMD EPYC).", "RPBE single point of the cleaved cell, in our DFT code (80 atoms): 198 s on 16 vCPUs (AMD EPYC)."]}